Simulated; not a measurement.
{"material": "P6/mmm ThIr₅(10-10) on I4/mmm Bi₂O₂Se(112)", "family": "metals on semiconductors and insulators", "design": {"substrate": "Bi2O2Se", "film": "ThIr5", "fit": 1}, "method": "One abrupt interface between two stoichiometric slabs in vacuum, at 0 K, with the film strained to the substrate. Indices are on the axes of each space group's standard setting. Each crystal was relaxed beforehand in r²SCAN+rVV10 in VASP. The learned potential PET-MAD ranked its faces and endings, and with D3 chose the arrangement, and but for magnetic metals and some other magnets set the film's thinning and inner displacements and each slab's far face, which DFT holds as they are. r²SCAN+rVV10 in our DFT code (PAW, 480 eV, dipole correction) relaxed up to 6 Å on each side of the interface, and the same atoms of each slab alone, for up to three pairs of endings. The values are those of the pair with the highest work of separation less the cost of its two cuts, which is the potential's less what the bare slabs gain in DFT. Band edges are those of the unstrained bulk crystals in HSE06, plus any spin–orbit shift, lined up by the atoms' potentials in each slab's middle, and followed to the interface along any field there. The spin–orbit shifts of Bi₂O₂Se are HSE06's own, on that build. They're how far the whole zone's edges move, against the mean potential, when the coupling is turned on.", "check_against_measurements": {"summary": "The barriers were compared with published measurements on 249 pairs, whatever face was measured and with a pair's two barriers related by its measured gap, and were 0.45 eV off for electrons and 0.53 for holes (root mean square), with the largest misses on wide gaps. Their differences between two substrates under one metal beat predicting none, though for electrons only narrowly without the gaps of over 5 eV, but those between two metals on one substrate didn't: they were 0.44 eV off against 0.38, though 70% of those measured at 0.2 eV or more had the right sign. The works were compared with those of 62 pairs, mostly from liquid drops on ceramics or glass and then raised by 28% (the median by which the solid metals' calculated surface energies exceed their liquids' measured surface tensions), and were 0.76 J/m² too high on average, most of all on nitrides, SiC and diamond, and their differences were worse than predicting none (1.04 against 0.54 J/m²). The dipole is unchecked. Where two metals' barriers were calculated to differ by 0.65 eV or more, the measured difference was typically a third of that, so a ranking of metals is the calculation's, and may not hold in real contacts. The 25 electron barriers that were calculated at 0.6 eV or less, with 1.5 eV or more for holes, were 0.5 eV too low on average. About a fifth of the library was added after this comparison: most of its magnets, ordered alloys and semimetals, every crystal of over 24 atoms, and those with Pr, Nd or a noble gas. Eleven electron barriers with those metals, seven of them Cr's, were then 0.77 eV off, or 0.43 without Cr on BN, which was 2.2 eV too low. Three more were stopped unfinished.", "properties": {"electron barrier": {"bar": "missed, with an error in a change of substrate of 0.63 eV, against a bar of 0.40 and 1.31 for predicting no change", "least_change_taken_as_resolved": "0.65 eV"}, "hole barrier": {"bar": "missed, with an error in a change of substrate of 0.80 eV, against a bar of 0.40 and 1.71 for predicting no change", "least_change_taken_as_resolved": "0.8 eV"}}, "failed": {"a barrier's change between two metals on one substrate": "an error of 0.44 eV, against a bar of 0.40 and 0.38 for predicting no change", "work of separation": "an error in a change of 1.04 J/m², against a bar of 0.45 and 0.54 for predicting no change"}}, "known_limit": "Against measurements of liquid metals on crystals with a gap, this method's works of separation did worse than predicting no change. They are those of ideal, clean faces, and can be many times the measured ones, above all on diamond, SiC and nitrides. Our DFT code often warns that a k-mesh, which is shifted off Γ, lacks the crystal's symmetry. For 107 bulk crystals with that warning, the HSE06 gaps were within 0.1 eV of VASP's. Its effect on the slabs is untested.", "warnings": ["Nothing tests how far the two crystals would react in time, or whether this interface could be grown. Other faces, endings or oxygen contents can give very different values."], "caution": "Some of these results are doubtful; see the notes after them.", "substrate": {"formula": "Bi2O2Se", "space_group": "I4/mmm", "lattice_lengths_A": [3.884, 3.884, 12.224], "face": "(112)", "cells_in_the_ending": 1, "outer_planes_before_relaxing": "Bi, O₂Se at 0.7 Å, Bi at 1.5 Å, Bi at 2.5 Å", "on_the_relaxed_bare_face": "each element's outermost atom lies at a depth of 0.0 Å for Bi, 0.4 Å for O and 0.4 Å for Se", "hse06_gap_eV": 0.86, "r2scan_rvv10_gap_without_spin_orbit_coupling_eV": 0.85, "spin_orbit_coupling_included": true, "bare_ionisation_energy_eV": 5.27, "bare_electron_affinity_eV": 4.41}, "film": {"formula": "ThIr5", "space_group": "P6/mmm", "lattice_lengths_A": [5.281, 5.281, 4.333], "face": "(10-10)", "cells_in_the_ending": 1, "outer_planes_before_relaxing": "ThIr, Ir at 1.5 Å, Ir₂ at 2.3 Å", "on_the_relaxed_bare_face": "each element's outermost atom lies at a depth of 0.0 Å for Ir and 0.4 Å for Th", "note": "The lattice lengths are the unstrained crystal's, and the bare levels the strained film's.", "bare_work_function_eV": 3.44}, "fit": "3 cells of ThIr₅(10-10) on 2 of Bi₂O₂Se(112), with [1-210] along [1-10], in 73.6 Å² and 144 atoms; the film is strained by +4.0% and +3.1% in the plane and −4.1% along its normal", "values": {"electron_barrier_eV": null, "hole_barrier_eV": null, "work_of_separation_J_per_m2": 2.26, "shortest_distance_across_A": 2.06, "interface_dipole_eV": null}, "standard_errors": {"electron_barrier_eV": null, "hole_barrier_eV": null, "interface_dipole_eV": null}, "definitions": {"electron_barrier_eV": "The substrate's conduction edge less the Fermi level.", "hole_barrier_eV": "The Fermi level less the substrate's valence edge.", "work_of_separation_J_per_m2": "The energy to part the interface into two relaxed slabs, with the film still strained.", "shortest_distance_across_A": "The shortest distance between an atom of the substrate and one of the film.", "interface_dipole_eV": "How far joining raises the film's levels against the substrate's, from where a common vacuum level puts them.", "standard_errors": "Rough allowances for tied endings, a field in a slab, charge in r²SCAN's bands or a semimetal's gap on the k-mesh. They aren't statistical, and leave out the method's own error."}, "search": ["the learned potential PET-MAD, with D3's dispersion, relaxed 32 placings of 2 pairs of endings, and has a work of separation of 2.44 J/m² for this one", "Bi₂O₂Se ends, before relaxing and in one cell of its face, in Bi, O₂Se at 0.7 Å, Bi at 1.5 Å, Bi at 2.5 Å", "ThIr₅ ends, before relaxing and in one cell of its face, in ThIr, Ir at 1.5 Å, Ir₂ at 2.3 Å"], "other_endings": null, "bonding": "shortest distance across 2.06 Å (Ir–O, the film's atom first); contacts within 1.17 times their covalent radii and 0.7 Å of both atoms' shortest: Ir–O 2.7 per nm² at 2.06–2.11 Å, Th–O 5.4 per nm² at 2.31–2.47 Å, Ir–Bi 5.4 per nm² at 2.62–3.03 Å, Ir–Se 1.4 per nm² at 2.68 Å, Th–Se 2.7 per nm² at 2.95–3.02 Å", "structure": {"cell_A": [[5.494, 0.0, 0.0], [0.0, 13.402, 0.0], [0.0, 0.0, 48.0]], "symbols": "Bi O O Se Bi Bi O O Se Bi Bi O O Se Bi Bi O O Se Bi Bi O O Se Bi Bi O O Se Bi Bi O O Se Bi Bi O O Se Bi Bi O O Se Bi Bi O O Se Bi Bi O O Se Bi Bi O O Se Bi Bi O O Se Bi Bi O O Se Bi Bi O O Se Bi Bi O O Se Bi Bi O O Se Bi Bi O O Se Bi Ir Ir Ir Ir Th Ir Ir Ir Ir Ir Th Ir Ir Ir Ir Ir Th Ir Ir Ir Ir Ir Th Ir Ir Ir Ir Ir Th Ir Ir Ir Ir Ir Th Ir Ir Ir Ir Ir Th Ir Ir Ir Ir Ir Th Ir Ir Ir Ir Ir Th Ir", "substrate_atoms": 90, "positions_from_the_learned_potential_A": [[2.74, 0.8, 6.99], [4.05, 5.79, 7.33], [1.43, 5.79, 7.33], [5.49, 2.23, 7.35], [2.74, 4.15, 7.96], [5.49, 6.31, 8.91], [1.4, 4.52, 9.73], [4.09, 4.52, 9.73], [2.75, 1.18, 9.71], [0.0, 2.85, 10.41], [2.75, 5.12, 11.51], [4.12, 3.41, 12.25], [1.37, 3.41, 12.25], [5.49, 0.05, 12.25], [2.75, 1.69, 12.98], [5.49, 3.99, 14.02], [1.37, 2.28, 14.75], [4.12, 2.28, 14.75], [2.75, 5.63, 14.75], [5.49, 0.57, 15.49], [2.75, 2.87, 16.52], [4.12, 1.15, 17.26], [1.37, 1.15, 17.26], [5.49, 4.5, 17.26], [2.75, 6.14, 17.99], [5.49, 1.74, 19.03], [1.37, 0.03, 19.76], [4.12, 0.03, 19.76], [2.75, 3.38, 19.76], [5.49, 5.01, 20.5], [2.75, 0.61, 21.53], [4.12, 5.6, 22.27], [1.37, 5.6, 22.27], [5.49, 2.25, 22.27], [2.7, 3.84, 23.14], [5.48, 6.09, 23.99], [1.27, 4.46, 24.85], [4.08, 4.49, 24.78], [2.9, 1.14, 24.74], [5.33, 3.05, 25.78], [2.71, 5.35, 27.09], [4.41, 4.01, 27.56], [1.49, 3.85, 28.09], [0.29, 0.03, 27.12], [2.94, 0.87, 28.04], [2.74, 7.5, 6.99], [4.05, 12.49, 7.33], [1.43, 12.5, 7.33], [5.49, 8.93, 7.35], [2.74, 10.85, 7.96], [5.49, 13.01, 8.91], [1.4, 11.22, 9.73], [4.09, 11.22, 9.73], [2.75, 7.88, 9.71], [0.0, 9.56, 10.41], [2.75, 11.82, 11.51], [4.12, 10.11, 12.25], [1.37, 10.11, 12.25], [5.49, 6.76, 12.25], [2.75, 8.39, 12.98], [5.49, 10.69, 14.02], [1.37, 8.98, 14.75], [4.12, 8.98, 14.75], [2.75, 12.33, 14.75], [5.49, 7.27, 15.49], [2.75, 9.57, 16.52], [4.12, 7.85, 17.26], [1.37, 7.85, 17.26], [5.49, 11.2, 17.26], [2.75, 12.84, 17.99], [5.49, 8.44, 19.03], [1.37, 6.73, 19.76], [4.12, 6.73, 19.76], [2.75, 10.08, 19.76], [5.49, 11.72, 20.5], [2.75, 7.32, 21.53], [4.12, 12.3, 22.27], [1.37, 12.3, 22.27], [5.49, 8.95, 22.27], [2.77, 10.6, 22.91], [5.44, 13.02, 23.97], [1.38, 11.13, 24.68], [4.18, 11.12, 24.71], [2.66, 7.8, 24.66], [0.1, 9.44, 25.17], [2.62, 11.7, 26.45], [4.17, 10.75, 28.33], [1.36, 10.03, 27.3], [0.38, 7.14, 27.94], [3.25, 8.69, 27.46], [5.42, 13.33, 41.01], [1.22, 2.15, 40.41], [4.11, 2.16, 40.45], [2.67, 13.35, 40.55], [5.27, 0.39, 38.33], [2.66, 2.92, 38.41], [2.51, 0.62, 36.97], [3.77, 2.83, 36.04], [1.03, 2.82, 36.39], [5.24, 0.59, 35.46], [2.55, 0.6, 34.07], [5.4, 2.91, 34.02], [5.32, 0.59, 32.8], [1.37, 2.68, 31.94], [4.06, 2.92, 31.73], [2.84, 0.6, 31.03], [0.15, 0.49, 30.05], [2.45, 2.89, 29.64], [5.42, 4.39, 41.01], [1.22, 6.62, 40.41], [4.11, 6.62, 40.45], [2.67, 4.42, 40.55], [5.27, 4.86, 38.33], [2.66, 7.39, 38.41], [2.51, 5.09, 36.97], [3.77, 7.29, 36.04], [1.03, 7.29, 36.39], [5.24, 5.05, 35.46], [2.64, 5.21, 34.07], [5.44, 7.29, 33.97], [0.12, 5.07, 32.51], [1.36, 7.44, 31.76], [4.11, 7.15, 31.57], [2.5, 5.06, 31.15], [5.36, 4.74, 29.57], [2.57, 7.15, 29.46], [5.42, 8.86, 41.01], [1.22, 11.08, 40.41], [4.11, 11.09, 40.45], [2.67, 8.89, 40.55], [5.27, 9.33, 38.33], [2.66, 11.85, 38.41], [2.51, 9.56, 36.97], [3.77, 11.76, 36.04], [1.03, 11.76, 36.39], [5.24, 9.52, 35.46], [2.54, 9.5, 34.0], [0.08, 11.69, 34.02], [5.28, 9.5, 32.53], [1.33, 11.71, 31.7], [3.98, 11.77, 32.01], [2.95, 9.5, 31.03], [0.33, 9.77, 29.57], [2.98, 11.81, 29.62]], "relaxed_positions_A": [[2.74, 0.8, 6.99], [4.05, 5.79, 7.33], [1.43, 5.79, 7.33], [5.49, 2.23, 7.35], [2.74, 4.15, 7.96], [5.49, 6.31, 8.91], [1.4, 4.52, 9.73], [4.09, 4.52, 9.73], [2.75, 1.18, 9.71], [0.0, 2.85, 10.41], [2.75, 5.12, 11.51], [4.12, 3.41, 12.25], [1.37, 3.41, 12.25], [5.49, 0.05, 12.25], [2.75, 1.69, 12.98], [5.49, 3.99, 14.02], [1.37, 2.28, 14.75], [4.12, 2.28, 14.75], [2.75, 5.63, 14.75], [5.49, 0.57, 15.49], [2.75, 2.87, 16.52], [4.12, 1.15, 17.26], [1.37, 1.15, 17.26], [5.49, 4.5, 17.26], [2.75, 6.14, 17.99], [5.49, 1.74, 19.03], [1.37, 0.03, 19.76], [4.12, 0.03, 19.76], [2.75, 3.38, 19.76], [5.49, 5.01, 20.5], [2.75, 0.61, 21.53], [4.12, 5.6, 22.27], [1.37, 5.6, 22.27], [5.49, 2.25, 22.27], [2.66, 3.84, 23.2], [5.46, 6.09, 23.99], [1.21, 4.43, 24.82], [4.04, 4.52, 24.81], [2.91, 1.16, 24.75], [5.25, 3.08, 25.87], [2.59, 5.4, 27.14], [4.26, 4.02, 27.63], [1.35, 3.9, 28.14], [0.23, 0.01, 27.14], [2.81, 0.9, 28.1], [2.74, 7.5, 6.99], [4.05, 12.49, 7.33], [1.43, 12.5, 7.33], [5.49, 8.93, 7.35], [2.74, 10.85, 7.96], [5.49, 13.01, 8.91], [1.4, 11.22, 9.73], [4.09, 11.22, 9.73], [2.75, 7.88, 9.71], [0.0, 9.56, 10.41], [2.75, 11.82, 11.51], [4.12, 10.11, 12.25], [1.37, 10.11, 12.25], [5.49, 6.76, 12.25], [2.75, 8.39, 12.98], [5.49, 10.69, 14.02], [1.37, 8.98, 14.75], [4.12, 8.98, 14.75], [2.75, 12.33, 14.75], [5.49, 7.27, 15.49], [2.75, 9.57, 16.52], [4.12, 7.85, 17.26], [1.37, 7.85, 17.26], [5.49, 11.2, 17.26], [2.75, 12.84, 17.99], [5.49, 8.44, 19.03], [1.37, 6.73, 19.76], [4.12, 6.73, 19.76], [2.75, 10.08, 19.76], [5.49, 11.72, 20.5], [2.75, 7.32, 21.53], [4.12, 12.3, 22.27], [1.37, 12.3, 22.27], [5.49, 8.95, 22.27], [2.78, 10.61, 22.94], [5.44, 13.02, 23.99], [1.4, 11.14, 24.7], [4.2, 11.16, 24.68], [2.65, 7.81, 24.69], [0.11, 9.47, 25.22], [2.66, 11.7, 26.49], [4.06, 10.77, 28.42], [1.32, 10.07, 27.34], [0.31, 7.17, 27.9], [3.21, 8.73, 27.51], [5.41, 13.41, 41.11], [1.21, 2.23, 40.52], [4.1, 2.24, 40.55], [2.66, 13.44, 40.65], [5.25, 0.48, 38.43], [2.65, 3.0, 38.51], [2.49, 0.71, 37.07], [3.76, 2.91, 36.14], [1.01, 2.91, 36.49], [5.23, 0.67, 35.56], [2.49, 0.57, 34.15], [5.44, 2.95, 34.12], [5.24, 0.68, 32.85], [1.22, 2.78, 31.92], [3.95, 2.98, 31.85], [2.71, 0.69, 31.13], [0.04, 0.54, 30.1], [2.44, 2.96, 29.68], [5.41, 4.48, 41.11], [1.21, 6.7, 40.52], [4.1, 6.71, 40.55], [2.66, 4.51, 40.65], [5.25, 4.94, 38.43], [2.65, 7.47, 38.51], [2.49, 5.18, 37.07], [3.76, 7.38, 36.14], [1.01, 7.38, 36.49], [5.23, 5.14, 35.56], [2.6, 5.08, 34.16], [5.38, 7.35, 34.06], [0.03, 5.16, 32.55], [1.2, 7.49, 31.79], [3.97, 7.22, 31.72], [2.37, 5.12, 31.23], [5.25, 4.82, 29.6], [2.44, 7.23, 29.52], [5.41, 8.95, 41.11], [1.21, 11.17, 40.52], [4.1, 11.18, 40.55], [2.66, 8.97, 40.65], [5.25, 9.41, 38.43], [2.65, 11.94, 38.51], [2.49, 9.64, 37.07], [3.76, 11.85, 36.14], [1.01, 11.84, 36.49], [5.23, 9.61, 35.56], [2.46, 9.47, 34.1], [-0.02, 11.77, 34.09], [5.19, 9.58, 32.58], [1.26, 11.76, 31.82], [3.95, 11.86, 32.0], [2.87, 9.57, 31.12], [0.33, 9.83, 29.59], [2.87, 11.89, 29.67]], "largest_force_eV_per_A": 0.055}, "notes_on_the_results": {"warnings": ["The Fermi level has reached r²SCAN's own conduction band, whose carriers hold it back, so the barriers are less sure. The edges are read just behind the relaxed atoms.", "The joined cell has rearranged, moving an atom of O in Bi₂O₂Se by 1.4 Å, and another search could end elsewhere.", "The crystals have begun to react or mix, and the values include that. These atoms have lost at least half of their shortest bonds to their own crystal, and are bonded to the other: 1 Bi of Bi₂O₂Se (from O to Ir).", "In the joined cell, through much of the slab of ThIr₅, some distances between neighbours have changed by about 0.3 Å beyond any strain, so it may no longer have the structure that is named.", "The comparison with measurements had no search of the whole zone, and took every spin–orbit shift from r²SCAN, so it doesn't test how the edges of Bi₂O₂Se are found here."], "why_null": "Values of electron_barrier_eV, hole_barrier_eV, interface_dipole_eV and other_endings that aren't known to be sound are left out."}, "run_times": ["structure search with the learned potential PET-MAD and D3 (144 atoms): 406 s on 16 vCPUs (AMD EPYC).", "r²SCAN+rVV10 potentials and edges of a bulk crystal in our DFT code (5 atoms): 5 s on 16 vCPUs (AMD EPYC).", "HSE06 band edges of a bulk crystal in our DFT code (5 atoms): 6 s on 16 vCPUs (AMD EPYC).", "r²SCAN+rVV10 relaxation of a slab in our DFT code, 6 runs (54 to 144 atoms): 159 to 3,819 s each on 16 vCPUs (Intel Xeon).", "r²SCAN+rVV10 single point of a slab in our DFT code, 2 runs (144 atoms): 315 to 366 s each on 60 vCPUs (AMD EPYC).", "r²SCAN+rVV10 single point of a slab in our DFT code, 3 runs (54 to 90 atoms): 115 to 314 s each on 16 vCPUs (Intel Xeon).", "HSE06 band edges of Bi₂O₂Se, at listed points and over the zone, in our DFT code (5 atoms): 14 s on 16 vCPUs (AMD EPYC).", "HSE06 band edges of Bi₂O₂Se over the zone, without and with spin–orbit coupling, each started from r²SCAN, in our DFT code (5 atoms): 34 s on 16 vCPUs (Intel Xeon)."]}